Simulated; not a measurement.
{"series": "Selective deposition: Ru(EtCp)₂ [bis(ethylcyclopentadienyl)ruthenium] on a layer of each inhibitor on hydroxylated monoclinic ZrO₂(-111), with 4.5 bridging OH per nm²", "what_changes": "the inhibitor", "about": "These values are gathered from the members' own records, and the series may have further members that aren't given here. A pair of members is compared in the methods that have both. The methods disagree on it if two put it in opposite orders, each by more than any stated margin, and it's otherwise too close to tell if one is within that margin. Signs are counted likewise. A percentage is null where the mean size is within the margin. Agreement between methods doesn't show that they're right.", "quantities": [{"quantity": "the whole precursor's adsorption energy on the full layer, in eV", "methods_and_checks": ["Plane-wave PAW DFT on slabs in the DFT code. Learned potentials proposed the structures, r²SCAN+rVV10 converged them, and any other method is a single point on those. Energies have no zero-point terms. Each member has the fastest of its searched reactions, by transition-state theory at 250 °C and 10 Pa, so the sort can change along the series. A product can fall back until its by-product leaves, or until a further step uses it up, which is assumed to take a second. An H atom that splits off an arriving molecule on a metal is assumed not to return. The layer is one packing in a small periodic cell, on an ideal slab, and a missing molecule repeats in every cell. A real layer has a range of gaps, and boundaries and dirt, and can spread aside to make room. A co-reactant can also change it, as by hydrolysing a silane's remaining ligands. So these numbers don't say whether a real film grows. No barrier in a layer has been checked against a measurement. Forty cases on layers were searched again, from another seed and with twice the effort. In r²SCAN+rVV10, 76 bound states moved by 0.06 eV on average (5% of the binding), and three were lower by 0.2 to 0.9 eV. 126 reactions' tops moved by 0.15 eV (13% of their mean distance from the gas's level): 12 were lower by 0.2 to 1.3 eV, and 14 higher by 0.2 to 1.0. So the fastest rate at 250 °C moved over a hundredfold on 17 of 75 faces. Both searches share their potentials and their rules for sites, and can miss the same path. These are calculated steps on ideal slabs, and no forecast of whether or where a film grows, even where the methods agree. A rule that we built on such steps called 22 of 50 published cases of selective deposition rightly (44%), where always saying “no selectivity” gets 25."], "members": [{"member": "AcOH [acetic acid]", "r²SCAN+rVV10": -0.97, "rev-vdW-DF2": -0.82, "optB88-vdW": -1.14, "HSE06-D3(BJ)": -1.03, "ωB97M-V": -1.11}, {"member": "BuPO₃H₂ [butylphosphonic acid]", "r²SCAN+rVV10": -0.81, "rev-vdW-DF2": -0.71, "optB88-vdW": -1.09, "HSE06-D3(BJ)": -0.78, "ωB97M-V": -0.98}, {"member": "BuSH [butanethiol]", "r²SCAN+rVV10": -0.9, "rev-vdW-DF2": -0.75, "optB88-vdW": -1.11, "HSE06-D3(BJ)": -0.91, "ωB97M-V": -1.07}, {"member": "EtOH [ethanol]", "r²SCAN+rVV10": -0.74, "rev-vdW-DF2": -0.6, "optB88-vdW": -0.89, "HSE06-D3(BJ)": -0.81, "ωB97M-V": -0.87}, {"member": "Si(nPr)(OMe)₃ [trimethoxy(propyl)silane]", "r²SCAN+rVV10": -0.69, "rev-vdW-DF2": -0.57, "optB88-vdW": -0.82, "HSE06-D3(BJ)": -0.78, "ωB97M-V": -0.77}, {"member": "butanal", "r²SCAN+rVV10": -0.72, "rev-vdW-DF2": -0.55, "optB88-vdW": -0.89, "HSE06-D3(BJ)": -0.75, "ωB97M-V": -0.86}]}, {"quantity": "the energy of the fastest reaction's top on the full layer, from the reactants, in eV", "methods_and_checks": ["Plane-wave PAW DFT on slabs in the DFT code. Learned potentials proposed the structures, r²SCAN+rVV10 converged them, and any other method is a single point on those. Energies have no zero-point terms. Each member has the fastest of its searched reactions, by transition-state theory at 250 °C and 10 Pa, so the sort can change along the series. A product can fall back until its by-product leaves, or until a further step uses it up, which is assumed to take a second. An H atom that splits off an arriving molecule on a metal is assumed not to return. The layer is one packing in a small periodic cell, on an ideal slab, and a missing molecule repeats in every cell. A real layer has a range of gaps, and boundaries and dirt, and can spread aside to make room. A co-reactant can also change it, as by hydrolysing a silane's remaining ligands. So these numbers don't say whether a real film grows. No barrier in a layer has been checked against a measurement. Forty cases on layers were searched again, from another seed and with twice the effort. In r²SCAN+rVV10, 76 bound states moved by 0.06 eV on average (5% of the binding), and three were lower by 0.2 to 0.9 eV. 126 reactions' tops moved by 0.15 eV (13% of their mean distance from the gas's level): 12 were lower by 0.2 to 1.3 eV, and 14 higher by 0.2 to 1.0. So the fastest rate at 250 °C moved over a hundredfold on 17 of 75 faces. Both searches share their potentials and their rules for sites, and can miss the same path. These are calculated steps on ideal slabs, and no forecast of whether or where a film grows, even where the methods agree. A rule that we built on such steps called 22 of 50 published cases of selective deposition rightly (44%), where always saying “no selectivity” gets 25."], "members": [{"member": "AcOH [acetic acid]", "note": "The layer leaves no site for exchange of its EtCp with the face's O–H. The clean face's reaction Ru(EtCp)₂ → Ru(EtCp)* + EtCp* wasn't searched here. The products of an attack at the O that anchors the inhibitor, with a ligand going to the face's Zr didn't keep their bonds as DFT relaxed them."}, {"member": "BuPO₃H₂ [butylphosphonic acid]", "note": "[C₄H₁₀O₃P]H* + Ru(EtCp)₂ → [C₄H₁₀O₃P]Ru(EtCp)* + EtCpH, where the inhibitor's group is in square brackets.", "r²SCAN+rVV10": 2.26, "rev-vdW-DF2": 2.5, "optB88-vdW": 2.03, "HSE06-D3(BJ)": 2.54, "ωB97M-V": 2.32}, {"member": "BuSH [butanethiol]", "note": "[C₄H₉S]* + Ru(EtCp)₂ → EtCp* + [C₄H₉S]Ru(EtCp), where the inhibitor's group is in square brackets. It rises to its products."}, {"member": "EtOH [ethanol]", "note": "The layer leaves no site for exchange of its EtCp with the face's O–H. The clean face's reaction Ru(EtCp)₂ → Ru(EtCp)* + EtCp* wasn't searched here. The products of an attack at the O that anchors the inhibitor, with a ligand going to the face's Zr didn't keep their bonds as DFT relaxed them."}, {"member": "Si(nPr)(OMe)₃ [trimethoxy(propyl)silane]", "note": "O–H* + Ru(EtCp)₂ → O–Ru(EtCp)* + EtCpH. Its top is a constrained structure, and no saddle. Somewhere on its path other bonds changed too, or an inhibitor was pushed up.", "r²SCAN+rVV10": 3.97, "rev-vdW-DF2": 4.29, "optB88-vdW": 3.89, "HSE06-D3(BJ)": 4.05, "ωB97M-V": 3.89}, {"member": "butanal", "note": "[C₄H₈O]H* + Ru(EtCp)₂ → [C₄H₈O]Ru(EtCp)* + EtCpH, where the inhibitor's group is in square brackets. Its top is a constrained structure, and no saddle.", "r²SCAN+rVV10": 1.32, "rev-vdW-DF2": 1.44, "optB88-vdW": 1.01, "HSE06-D3(BJ)": 1.55, "ωB97M-V": 1.51}]}, {"quantity": "the whole precursor's adsorption energy on the layer with one molecule missing, in eV", "methods_and_checks": ["Plane-wave PAW DFT on slabs in the DFT code. Learned potentials proposed the structures, r²SCAN+rVV10 converged them, and any other method is a single point on those. Energies have no zero-point terms. Each member has the fastest of its searched reactions, by transition-state theory at 250 °C and 10 Pa, so the sort can change along the series. A product can fall back until its by-product leaves, or until a further step uses it up, which is assumed to take a second. An H atom that splits off an arriving molecule on a metal is assumed not to return. The layer is one packing in a small periodic cell, on an ideal slab, and a missing molecule repeats in every cell. A real layer has a range of gaps, and boundaries and dirt, and can spread aside to make room. A co-reactant can also change it, as by hydrolysing a silane's remaining ligands. So these numbers don't say whether a real film grows. No barrier in a layer has been checked against a measurement. Forty cases on layers were searched again, from another seed and with twice the effort. In r²SCAN+rVV10, 76 bound states moved by 0.06 eV on average (5% of the binding), and three were lower by 0.2 to 0.9 eV. 126 reactions' tops moved by 0.15 eV (13% of their mean distance from the gas's level): 12 were lower by 0.2 to 1.3 eV, and 14 higher by 0.2 to 1.0. So the fastest rate at 250 °C moved over a hundredfold on 17 of 75 faces. Both searches share their potentials and their rules for sites, and can miss the same path. These are calculated steps on ideal slabs, and no forecast of whether or where a film grows, even where the methods agree. A rule that we built on such steps called 22 of 50 published cases of selective deposition rightly (44%), where always saying “no selectivity” gets 25."], "members": [{"member": "AcOH [acetic acid]", "r²SCAN+rVV10": -1.14, "rev-vdW-DF2": -0.91, "optB88-vdW": -1.3, "HSE06-D3(BJ)": -1.25, "ωB97M-V": -1.33}, {"member": "BuPO₃H₂ [butylphosphonic acid]", "r²SCAN+rVV10": -0.97, "rev-vdW-DF2": -0.9, "optB88-vdW": -1.29, "HSE06-D3(BJ)": -0.97, "ωB97M-V": -1.12}, {"member": "BuSH [butanethiol]", "r²SCAN+rVV10": -1.07, "rev-vdW-DF2": -0.96, "optB88-vdW": -1.34, "HSE06-D3(BJ)": -1.31, "ωB97M-V": -1.25}, {"member": "EtOH [ethanol]", "r²SCAN+rVV10": -0.91, "rev-vdW-DF2": -0.73, "optB88-vdW": -1.05, "HSE06-D3(BJ)": -1.01, "ωB97M-V": -1.06}, {"member": "Si(nPr)(OMe)₃ [trimethoxy(propyl)silane]", "r²SCAN+rVV10": -1.19, "rev-vdW-DF2": -1.02, "optB88-vdW": -1.45, "HSE06-D3(BJ)": -1.37, "ωB97M-V": -1.39}, {"member": "butanal", "r²SCAN+rVV10": -1.14, "rev-vdW-DF2": -0.94, "optB88-vdW": -1.35, "HSE06-D3(BJ)": -1.31, "ωB97M-V": -1.32}]}, {"quantity": "the energy of the fastest reaction's top on the layer with one molecule missing, from the reactants, in eV", "methods_and_checks": ["Plane-wave PAW DFT on slabs in the DFT code. Learned potentials proposed the structures, r²SCAN+rVV10 converged them, and any other method is a single point on those. Energies have no zero-point terms. Each member has the fastest of its searched reactions, by transition-state theory at 250 °C and 10 Pa, so the sort can change along the series. A product can fall back until its by-product leaves, or until a further step uses it up, which is assumed to take a second. An H atom that splits off an arriving molecule on a metal is assumed not to return. The layer is one packing in a small periodic cell, on an ideal slab, and a missing molecule repeats in every cell. A real layer has a range of gaps, and boundaries and dirt, and can spread aside to make room. A co-reactant can also change it, as by hydrolysing a silane's remaining ligands. So these numbers don't say whether a real film grows. No barrier in a layer has been checked against a measurement. Forty cases on layers were searched again, from another seed and with twice the effort. In r²SCAN+rVV10, 76 bound states moved by 0.06 eV on average (5% of the binding), and three were lower by 0.2 to 0.9 eV. 126 reactions' tops moved by 0.15 eV (13% of their mean distance from the gas's level): 12 were lower by 0.2 to 1.3 eV, and 14 higher by 0.2 to 1.0. So the fastest rate at 250 °C moved over a hundredfold on 17 of 75 faces. Both searches share their potentials and their rules for sites, and can miss the same path. These are calculated steps on ideal slabs, and no forecast of whether or where a film grows, even where the methods agree. A rule that we built on such steps called 22 of 50 published cases of selective deposition rightly (44%), where always saying “no selectivity” gets 25."], "members": [{"member": "AcOH [acetic acid]", "note": "O–H* + Ru(EtCp)₂ → O–Ru(EtCp)* + EtCpH.", "r²SCAN+rVV10": 1.93, "rev-vdW-DF2": 2.07, "optB88-vdW": 1.58, "HSE06-D3(BJ)": 2.03, "ωB97M-V": 2.13}, {"member": "BuPO₃H₂ [butylphosphonic acid]", "note": "[C₄H₁₀O₃P]H* + Ru(EtCp)₂ → [C₄H₁₀O₃P]Ru(EtCp)* + EtCpH, where the inhibitor's group is in square brackets. Its top is a constrained structure, and no saddle. Somewhere on its path other bonds changed too, or an inhibitor was pushed up.", "r²SCAN+rVV10": 2.06, "rev-vdW-DF2": 2.05, "optB88-vdW": 1.6, "HSE06-D3(BJ)": 2.27, "ωB97M-V": 2.29}, {"member": "BuSH [butanethiol]", "note": "[C₄H₉S]* + Ru(EtCp)₂ → EtCp* + [C₄H₉S]Ru(EtCp), where the inhibitor's group is in square brackets. It rises to its products. "}, {"member": "EtOH [ethanol]", "note": "O–H* + Ru(EtCp)₂ → O–Ru(EtCp)* + EtCpH. Somewhere on its path other bonds changed too, or an inhibitor was pushed up.", "r²SCAN+rVV10": 1.46, "rev-vdW-DF2": 1.63, "optB88-vdW": 1.18, "HSE06-D3(BJ)": 1.48, "ωB97M-V": 1.74}, {"member": "Si(nPr)(OMe)₃ [trimethoxy(propyl)silane]", "note": "O–H* + Ru(EtCp)₂ → O–Ru(EtCp)* + EtCpH. Somewhere on its path other bonds changed too, or an inhibitor was pushed up.", "r²SCAN+rVV10": 1.79, "rev-vdW-DF2": 2.02, "optB88-vdW": 1.5, "HSE06-D3(BJ)": 1.74, "ωB97M-V": 1.96}, {"member": "butanal", "note": "O–H* + Ru(EtCp)₂ → O–Ru(EtCp)* + EtCpH.", "r²SCAN+rVV10": 1.35, "rev-vdW-DF2": 1.41, "optB88-vdW": 0.93, "HSE06-D3(BJ)": 1.41, "ωB97M-V": 1.48}]}]}